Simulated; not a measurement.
{"what": "One Ar atom of 25 eV hits bare monoclinic HfO₂(-111), after adding 10.7 HCl per nm², along the normal, as an ion from a plasma would", "aimed_at": "point 1 of an evenly scattered sequence", "series": "Other records change one of the energy, the projectile, the angle, the aim and the surface.", "method": "Born–Oppenheimer dynamics on r²SCAN forces from plane-wave PAW DFT in VASP, at a cutoff of 400 eV, with the PAW files O_GW_new, Hf_sv_GW, H_GW, Cl_h and Ar_GW, the Γ point, Gaussian smearing of 0.08 eV and no dipole correction. Our script moved the atoms by velocity Verlet, with a varying time step. The slab was relaxed in r²SCAN, to forces of 0.04 eV/Å, and starts at rest, with no thermal or zero-point motion. The Ar arrives as a neutral atom with 25 eV far from the surface, and stands for an ion that has been neutralised on its way in. The atoms at the slab's back are on weak springs, with friction and a mass of at least 16 daltons, so that they take up the shock as a deep solid would. Atoms over 4.6 Å to the side of the first contact have a weaker friction, which takes up what would have spread sideways, unless the projectile has touched them or they're off their sites. Spin-polarised states are tried as atoms come loose. They're also tried every 70 steps while a bond is broken. From 336 fs on, up to 32 more trials come every four steps while a recoil of B, C, N, O, S, Se, Mo or W that has been torn from its bonds has no moment, or has come back with a high spin (when a lower one is tried), and up to 20 of them every ten steps while a bond is broken and there's no spin. A torn recoil counts as loose. If a trial's state is lower, and the atom or group that gains the moment is loose, that gets the difference back as motion, having been pulled back by too high a state. Otherwise the difference is lost. Whatever comes clear of the slab is taken out of the cell, and its energy is corrected for the rest of its way by calculating it and the slab apart. The run ends 60 fs after the last atom had 1 eV or was on its way out, or at a limit of time or steps. It goes on for up to 510 fs after the hardest collision while a halogen, or a projectile heavier than He, is driven in and most of the energy is potential, since it may then rebound. This one reached its limit at 455 fs, and was continued while something was on its way out, for up to half as long again. If a bond has changed, an atom other than H is over 2 Å from its place, or the slab has gained or lost an atom, it's then relaxed with its back held, which is a sudden quench.", "surface": "The slab was cut from the bulk crystal, with 3 trilayers, of which the lowest is held. Its back is bare and relaxed. The modified layer is the lowest of 9,160 structures that a search on learned potentials tried, of which r²SCAN+rVV10 in our DFT code relaxed and ranked the best. It needn't be the form that a plasma leaves. The cell is Hf₃₆Cl₁₄O₇₂H₁₄, over 131 Å², and 14.6 Å thick. Here only 27 atoms count as its back, and the rest are free. Before the impact, as judged by distance, 13 of the cell's 14 Cl atoms are already bonded to the host, and these molecules or ions lie loose on it: 1 H₃O and 1 HCl.", "known_errors": "This is one trajectory, and no yield or mean. The first collision changes smoothly with the aim and the energy, but what leaves and what damage stays can change wholly with a shift of a few tenths of an Å, as a real surface's vibrations would bring. The surface is undamaged, where one under a plasma is soon disordered. The electrons stay in their ground state, so an ion's neutralisation energy and any heating of the electrons are left out. Along the part of its path that lies no more than 1 Å outside the slab, Lindhard and Scharff's formula puts the projectile's loss to them at 4.8 eV (19% of its energy), which is only a rough guide for so slow an atom, and ignores the slab's gap, which should lessen it. The usual cells' sizes and frictions were tested with the learned potential NEP89 and a ZBL repulsion, on 780 impacts of Ar at 25 to 75 eV on 13 surfaces, against cells of about 800 to 1,500 atoms, which for the amorphous ones were wider but no deeper. The projectile's fate was the same in 97%, and the energy that it kept differed by a mean 0.4% of the impact's. Where either cell lost an atom off its top, both lost as many in about 70%. The counts of broken bonds differed by 28% of their mean. This sort of impact hasn't been checked against measurements.", "doubts": ["Some of these results are doubtful; see the notes after them."], "depths": "Depths count down from the host's top, which is the highest atom of its own elements in the slab at rest, outside any loose molecule, and are negative above that. Bonds are judged by distance.", "first_atoms_near_the_line_of_flight_in_r²SCAN": [{"atom": "Cl", "depth_Å": 1.42, "off_the_line_by_Å": 1.65, "bonded_to": "1 Hf", "its_shortest_bond_Å": 2.02, "Bader_charge_e": -0.69}, {"atom": "H", "depth_Å": 3.98, "off_the_line_by_Å": 0.67, "bonded_to": "1 O", "its_shortest_bond_Å": 0.98, "Bader_charge_e": 0.72}, {"atom": "O", "depth_Å": 4.73, "off_the_line_by_Å": 1.21, "bonded_to": "2 Hf and 1 H", "its_shortest_bond_Å": 0.98, "Bader_charge_e": -1.38}, {"atom": "H", "depth_Å": 5.99, "off_the_line_by_Å": 0.61, "bonded_to": "1 O", "its_shortest_bond_Å": 0.98, "Bader_charge_e": 0.76}], "the_trajectory_in_r²SCAN": {"fs": 630, "steps": 559, "the_projectile's_greatest_depth_Å": 4.37, "its_closest_approaches_Å": {"Cl": 2.21, "H": 1.56, "Hf": 2.07, "O": 1.84}, "what_came_clear": [{"what": "Ar", "through": "the top", "clear_after_fs": 508, "kinetic_energy_far_away_eV": 1.44, "degrees_from_the_normal": 47, "turned_by_degrees": 133, "cost_of_the_rest_of_its_way_when_taken_out_eV": 0.02}, {"what": "HfCl₅OH₃", "through": "the top", "clear_after_fs": 630, "from_depths_Å": [0.6, 1.0, 0.0, 0.5, 0.2, -0.8, -2.0, 0.3, 1.4, 1.3], "kinetic_energy_when_taken_out_eV": 0.99, "degrees_from_the_normal_then": 28, "kinetic_energy_of_spinning_and_vibrating_then_eV": 0.72, "note": "It was taken out together with the HCl, though on a wide surface they'd be over 6 Å apart. The rest of their way, as a pair, costs 0.27 eV, and whether they get away was judged by their common motion along the normal."}, {"what": "HCl (loose before the impact)", "through": "the top", "clear_after_fs": 630, "from_depths_Å": [1.0, 0.6], "degrees_from_the_normal_then": 8, "kinetic_energy_of_spinning_and_vibrating_then_eV": 0.05, "note": "It was taken out together with the HfCl₅OH₃, though on a wide surface they'd be over 6 Å apart. The rest of their way, as a pair, costs 0.27 eV, and whether they get away was judged by their common motion along the normal."}], "greatest_kinetic_energy_of_one_of_the_slab's_atoms_eV": {"O": {"in_the_trajectory": 7.56, "from_a_head-on_collision_of_two_free_atoms": 20.42}, "Hf": {"in_the_trajectory": 1.41, "from_a_head-on_collision_of_two_free_atoms": 14.94}, "H": {"in_the_trajectory": 1.08, "from_a_head-on_collision_of_two_free_atoms": 2.4}, "Cl": {"in_the_trajectory": 2.44, "from_a_head-on_collision_of_two_free_atoms": 24.91}}, "where_the_energy_is_at_the_end_eV": {"the_motion_of_all_that_left": 3.01, "the_motion_of_all_that_stayed": 4.12, "potential_energy": 6.59, "taken_up_by_friction": 12.87, "lost_by_the_total's_error": -1.58}, "some_steps": {"columns": ["fs", "the projectile's depth, Å", "its kinetic energy, eV", "its nearest atom, Å", "the slab's kinetic energy, eV", "the potential energy, eV"], "rows": [[1.2, -4.71, 25.01, "Cl 3.70", 0.0, -0.01], [7.1, -4.06, 24.97, "Cl 3.26", 0.0, 0.03], [13.0, -3.41, 24.82, "Cl 2.89", 0.0, 0.19], [18.9, -2.76, 24.5, "Cl 2.65", 0.01, 0.49], [24.9, -2.11, 24.29, "Cl 2.58", 0.07, 0.65], [30.9, -1.46, 24.41, "Cl 2.71", 0.13, 0.47], [36.9, -0.82, 24.42, "Cl 2.86", 0.16, 0.43], [42.9, -0.17, 23.65, "Cl 2.45", 0.19, 1.18], [79.1, 3.17, 9.61, "O 1.85", 5.45, 9.95], [183.7, 3.63, 1.33, "H 1.98", 8.42, 13.95], [365.9, 0.92, 1.29, "Cl 2.92", 7.52, 10.22], [504.0, -1.54, 1.45, "O 3.68", 6.15, 8.33], [544.5, null, null, null, 6.34, 7.33], [626.6, null, null, null, 5.74, 6.58]]}}, "the_hardest_collision": {"about": "The step with the greatest force on the projectile, before anything had left. Its potential energy counts from the slab at rest and the projectile far away, and is a single point in each method on r²SCAN's structures.", "fs": 79.1, "depth_Å": 3.17, "nearest_atom": "O", "distance_Å": 1.85, "r²SCAN_force_eV_per_Å": 13.5, "the_projectile's_kinetic_energy_eV": 9.61, "potential_energy_eV": {"r²SCAN": 9.95, "r²SCAN+rVV10": 9.7, "PBEsol": 9.01, "RPBE": 10.71}, "the_methods'_spread": "1.70 eV, which is 7% of the impact's energy"}, "afterwards": {"about": "The slab was relaxed in r²SCAN to forces of 0.06 eV/Å, which can leave a few tenths of an eV of strain. The lasting energy is that of this slab, and of each atom or group that was taken out, relaxed and at rest, over the untouched slab's and the free projectile's. The other methods' are single points on r²SCAN's structures.", "lasting_energy_eV (negative is downhill)": {"r²SCAN": 2.83, "r²SCAN+rVV10": 3.45, "PBEsol": 2.45, "RPBE": 1.88}, "methods_on_its_sign": "they agree", "starting_places_with_no_like_atom_within_1_Å": "1 Hf, 8 Cl, 3 O and 7 H", "the_furthest_moves_of_over_1_Å": ["Cl from 0.25 -3.12 -2.53 to -0.80 -6.15 -2.24", "H from -0.03 -0.67 -3.98 to 0.26 -0.34 -6.02", "O from -0.49 -1.11 -4.73 to 0.83 -1.14 -6.15", "Cl from -2.51 -0.44 -2.77 to -1.06 -1.21 -3.58", "H from 2.07 -4.02 -2.73 to 2.72 -5.68 -2.82", "H from 0.58 0.21 -5.99 to 1.64 1.54 -6.21", "H from 4.63 2.51 -2.72 to 4.52 3.66 -2.60", "O from 1.44 0.04 -6.42 to 2.03 0.82 -6.76"]}, "starting_structure": {"about": "36 atoms at and beneath the first contact, relaxed in r²SCAN. All places are in Cartesian Å, with x and y from the aim, and z from the host's top. The line of flight crosses x = y = 0 at z = 3.95.", "cell": [[11.87, 0.0, 0.0], [-4.945, 11.033, 0.0], [0.0, 0.0, 28.6]], "r²SCAN_gap_on_these_k-points_eV": 3.91, "atoms": ["Cl 0.07 2.51 1.99", "Cl 1.19 5.72 0.80", "Hf 0.52 3.63 0.00", "Cl 2.81 2.78 -0.20", "Cl -1.83 4.42 -0.29", "H -2.84 2.82 -0.49", "H 4.43 4.43 -0.61", "O -3.07 1.81 -0.61", "Cl -1.44 -5.93 -0.95", "H -2.19 1.44 -0.98", "H -3.79 1.66 -1.28", "Cl -0.23 1.64 -1.42", "H 3.16 3.07 -2.43", "Cl -5.70 0.96 -2.43", "Cl 1.07 4.59 -2.46", "Cl 0.25 -3.12 -2.53", "H 3.70 -3.97 -2.63", "H 2.07 -4.02 -2.73", "H 4.63 2.51 -2.72", "Cl -2.51 -0.44 -2.77", "O 3.87 3.02 -3.12", "O 2.92 -4.33 -3.16", "H -1.39 -4.62 -3.31", "Cl -3.52 3.68 -3.32", "H 4.77 -0.86 -3.32", "Cl 2.18 -0.04 -3.36", "H -0.60 2.45 -3.38", "H -0.03 -0.67 -3.98", "O -0.76 2.89 -4.26", "H 1.63 1.76 -4.36", "O -0.49 -1.11 -4.73", "O 1.81 2.56 -4.90", "Hf -0.02 -3.11 -5.04", "Hf -2.57 -0.60 -5.18", "O 1.91 -2.51 -5.29", "H 0.58 0.21 -5.99"]}, "notes_on_the_results": {"doubts": ["The total energy rose by up to 1.58 eV (6% of the impact's energy).", "The HfCl₅OH₃ is an H₃O that is only hydrogen-bonded to an HfCl₅, so it may come apart later.", "The run reached its limit of steps at 455 fs, and was stopped at 630, so more might yet have happened."]}, "run_times": ["r²SCAN relaxation in VASP (136 atoms): 3,253 s on 32 vCPUs (Intel Xeon).", "single points of a free atom or molecule in VASP, in several spin states (r²SCAN), 4 runs (1 to 12 atoms): 32 to 308 s each on 16 vCPUs (AMD EPYC, Intel Xeon).", "a leg of a r²SCAN trajectory in VASP, 10 runs (137 atoms): 5,247 to 7,968 s each on 32 vCPUs (AMD EPYC, Intel Xeon).", "single points in VASP (r²SCAN, r²SCAN+rVV10, PBEsol, RPBE), 3 runs (124 to 137 atoms): 445 to 1,577 s each on 32 vCPUs (AMD EPYC, Intel Xeon).", "single points of a free atom or molecule in VASP, in several spin states (r²SCAN, r²SCAN+rVV10, PBEsol, RPBE), 3 runs (1 to 10 atoms): 54 to 333 s each on 16 vCPUs (AMD EPYC, Intel Xeon).", "r²SCAN relaxation in VASP, after an impact (124 atoms): 3,816 s on 32 vCPUs (AMD EPYC).", "r²SCAN relaxation in VASP, after an impact, 2 runs (2 to 10 atoms): 62 to 1,759 s each on 4 vCPUs (Intel Xeon).", "r²SCAN single point in VASP, with Bader's charges by critic2 (136 atoms): 263 s on 32 vCPUs (Intel Xeon)."]}